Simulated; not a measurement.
{"material": "I4₁/amd TaBO₄(110) on P4₂/mnm MgH₂(101)", "family": "junctions of semiconductors and insulators", "design": {"substrate": "MgH2", "film": "TaBO4", "fit": 1}, "method": "One abrupt interface between two stoichiometric slabs in vacuum, at 0 K, with the film strained to the substrate. Indices are on the axes of each space group's standard setting. Each crystal was relaxed beforehand in r²SCAN+rVV10 in VASP. The learned potential PET-MAD ranked its faces and endings, and with D3 chose the arrangement, and but for magnetic metals and some other magnets set the film's thinning and inner displacements and each slab's far face, which DFT holds as they are. r²SCAN+rVV10 in our DFT code (PAW, 480 eV, dipole correction) relaxed up to 6 Å on each side of the interface, and the same atoms of each slab alone, for up to three pairs of endings. The values are those of the pair with the highest work of separation less the cost of its two cuts, which is the potential's less what the bare slabs gain in DFT. Band edges are those of the unstrained bulk crystals in HSE06, plus any spin–orbit shift from r²SCAN in VASP, lined up by the atoms' potentials in each slab's middle, and followed to the interface along any field there.", "check_against_measurements": {"summary": "The valence offsets were compared with published measurements on 103 pairs, whatever face was measured, and the conduction offsets on 40, many of them derived from measured gaps. They were 0.91 and 0.93 eV off (root mean square). Half of the valence offsets were within 0.38 eV, but 19 missed by over 1 eV, and the worst by 3.9 eV. Sorted afterwards, those with a face that is said to be made neutral by a partly filled plane, or with a warning of a field, did no better than predicting no change, and those with a gap of over 6 eV were about 1.2 eV off. The work and the dipole are unchecked. About a fifth of the library was added after this comparison: most of its magnets, ordered alloys and semimetals, every crystal of over 24 atoms, and those with Pr, Nd or a noble gas.", "properties": {"valence offset": {"bar": "missed, with a mean error in a change of 0.92 eV, against a bar of 0.35 and 1.76 for predicting no change", "least_change_taken_as_resolved": "0.95 eV"}, "conduction offset": {"bar": "missed, with a mean error in a change of 0.70 eV, against a bar of 0.35 and 1.42 for predicting no change", "least_change_taken_as_resolved": "0.95 eV"}}}, "warnings": ["Nothing tests how far the two crystals would react in time, or whether this interface could be grown. Other faces, endings or oxygen contents can give very different values."], "caution": "Some of these results are doubtful; see the notes after them.", "substrate": {"formula": "MgH2", "space_group": "P4_2/mnm", "lattice_lengths_A": [4.468, 4.468, 2.988], "face": "(101)", "cells_in_the_ending": 1, "outer_planes_before_relaxing": "H₂, Mg₂ at 0.8 Å, H₂ at 1.5 Å, H₂ at 2.5 Å", "on_the_relaxed_bare_face": "each element's outermost atom lies at a depth of 0.0 Å for H and 0.8 Å for Mg", "hse06_gap_eV": 4.88, "r2scan_rvv10_gap_without_spin_orbit_coupling_eV": 4.37, "spin_orbit_coupling_included": false, "bare_ionisation_energy_eV": 6.83, "bare_electron_affinity_eV": 1.95}, "film": {"formula": "TaBO4", "space_group": "I4_1/amd", "lattice_lengths_A": [6.203, 6.203, 5.486], "face": "(110)", "cells_in_the_ending": 1, "outer_planes_before_relaxing": "O₂, TaB at 0.8 Å, O₂ at 1.6 Å, O₂ at 2.2 Å", "on_the_relaxed_bare_face": "each element's outermost atom lies at a depth of 0.0 Å for O, 0.7 Å for B and 1.3 Å for Ta", "note": "The lattice lengths are the unstrained crystal's, and the bare levels the strained film's.", "hse06_gap_eV": 5.29, "r2scan_rvv10_gap_without_spin_orbit_coupling_eV": 4.11, "spin_orbit_coupling_included": true, "bare_ionisation_energy_eV": 9.33, "bare_electron_affinity_eV": 4.04}, "fit": "2 cells of TaBO₄(110) on 2 of MgH₂(101), with [001] along [10-1], in 48.0 Å² and 192 atoms; the film is strained by +1.8% and −2.0% in the plane and +0.1% along its normal", "values": {"valence_offset_eV": -0.72, "conduction_offset_eV": -0.31, "work_of_separation_J_per_m2": 2.12, "shortest_distance_across_A": 1.8, "interface_dipole_eV": 1.78, "alignment": "staggered (type II), with the lower conduction edge in TaBO₄ and the higher valence edge in MgH₂"}, "standard_errors": {}, "definitions": {"valence_offset_eV": "The film's valence edge less the substrate's.", "conduction_offset_eV": "The film's conduction edge less the substrate's.", "work_of_separation_J_per_m2": "The energy to part the interface into two relaxed slabs, with the film still strained.", "shortest_distance_across_A": "The shortest distance between an atom of the substrate and one of the film.", "interface_dipole_eV": "How far joining raises the film's levels against the substrate's, from where a common vacuum level puts them."}, "search": ["the learned potential PET-MAD, with D3's dispersion, relaxed 32 placings, and has a work of separation of 2.12 J/m² for this one", "MgH₂ ends, before relaxing and in one cell of its face, in H₂, Mg₂ at 0.8 Å, H₂ at 1.5 Å, H₂ at 2.5 Å", "TaBO₄ ends, before relaxing and in one cell of its face, in O₂, TaB at 0.8 Å, O₂ at 1.6 Å, O₂ at 2.2 Å"], "other_endings": [], "bonding": "shortest distance across 1.80 Å (Ta–H, the film's atom first); contacts within 1.17 times their covalent radii and 0.7 Å of both atoms' shortest: Ta–H 8.3 per nm² at 1.80–1.92 Å, O–Mg 12.5 per nm² at 1.90–2.30 Å, B–Mg 2.1 per nm² at 2.55 Å", "structure": {"cell_A": [[0.0, 5.374, 0.0], [-8.935, 0.0, 0.0], [0.0, 0.0, 50.4]], "symbols": "H H Mg Mg H H H H Mg Mg H H H H Mg Mg H H H H Mg Mg H H H H Mg Mg H H H H Mg Mg H H H H Mg Mg H H H H Mg Mg H H H H Mg Mg H H H H Mg Mg H H H H Mg Mg H H H H Mg Mg H H H H Mg Mg H H H H Mg Mg H H H H Mg Mg H H H H Mg Mg H H O O Ta B O O O O Ta B O O O O Ta B O O O O Ta B O O O O Ta B O O O O Ta B O O O O Ta B O O O O Ta B O O O O Ta B O O O O Ta B O O O O Ta B O O O O Ta B O O O O Ta B O O O O Ta B O O O O Ta B O O O O Ta B O O", "substrate_atoms": 96, "positions_from_the_learned_potential_A": [[-3.08, 5.19, 6.84], [-3.62, 2.51, 6.83], [-4.29, 0.99, 7.65], [-2.41, 3.68, 7.65], [-1.39, 2.02, 8.3], [-0.84, 4.71, 8.3], [-3.09, 3.5, 9.41], [-3.6, 0.81, 9.41], [-4.5, 4.61, 10.09], [-2.2, 1.92, 10.09], [-1.38, 0.35, 10.85], [-0.86, 3.04, 10.85], [-3.08, 1.83, 11.84], [-3.62, 4.51, 11.83], [-4.47, 2.93, 12.58], [-2.23, 0.24, 12.58], [-1.36, 4.06, 13.33], [-0.87, 1.37, 13.33], [-3.11, 0.14, 14.3], [-3.6, 2.82, 14.3], [-4.47, 1.27, 15.06], [-2.23, 3.96, 15.06], [-1.36, 2.4, 15.82], [-0.87, 5.09, 15.82], [-3.11, 3.85, 16.79], [-3.6, 1.16, 16.79], [-4.47, 4.98, 17.54], [-2.23, 2.3, 17.54], [-1.36, 0.74, 18.3], [-0.87, 3.43, 18.3], [-3.11, 2.19, 19.27], [-3.6, 4.88, 19.27], [-4.47, 3.32, 20.03], [-2.23, 0.63, 20.03], [-1.32, 4.49, 20.82], [-0.88, 1.77, 20.77], [-3.17, 0.49, 21.69], [-3.57, 3.14, 21.72], [-4.51, 1.59, 22.57], [-2.29, 4.38, 22.51], [-1.26, 2.87, 23.14], [-1.07, 0.28, 23.44], [-3.23, 3.96, 24.06], [-3.45, 1.23, 24.11], [-4.19, 5.05, 25.26], [-2.17, 2.39, 24.69], [-7.58, 0.09, 26.21], [-0.93, 3.79, 25.71], [-7.55, 5.19, 6.84], [-8.09, 2.51, 6.83], [-8.75, 0.99, 7.65], [-6.88, 3.68, 7.65], [-5.86, 2.02, 8.3], [-5.31, 4.71, 8.3], [-7.56, 3.5, 9.41], [-8.07, 0.81, 9.41], [-0.03, 4.61, 10.09], [-6.67, 1.92, 10.09], [-5.85, 0.35, 10.85], [-5.33, 3.04, 10.85], [-7.55, 1.83, 11.84], [-8.09, 4.51, 11.83], [0.0, 2.93, 12.58], [-6.7, 0.24, 12.58], [-5.83, 4.06, 13.33], [-5.34, 1.37, 13.33], [-7.57, 0.14, 14.3], [-8.06, 2.82, 14.3], [0.0, 1.27, 15.06], [-6.7, 3.96, 15.06], [-5.83, 2.4, 15.82], [-5.34, 5.09, 15.82], [-7.57, 3.85, 16.79], [-8.06, 1.16, 16.79], [0.0, 4.98, 17.54], [-6.7, 2.3, 17.54], [-5.83, 0.74, 18.3], [-5.34, 3.43, 18.3], [-7.57, 2.19, 19.27], [-8.06, 4.88, 19.27], [0.0, 3.32, 20.03], [-6.7, 0.63, 20.03], [-5.81, 4.48, 20.78], [-5.39, 1.78, 20.82], [-7.63, 0.49, 21.7], [-7.98, 3.17, 21.69], [-8.91, 1.65, 22.47], [-6.69, 4.4, 22.5], [-5.75, 2.87, 23.34], [-5.39, 0.08, 23.38], [-7.77, 4.29, 24.07], [-8.07, 1.6, 24.14], [-0.06, 0.18, 25.15], [-6.84, 2.87, 24.87], [-5.29, 1.14, 25.87], [-3.16, 2.9, 26.17], [-4.62, 0.82, 43.57], [-7.97, 0.43, 43.57], [-4.06, 4.65, 42.56], [-8.53, 4.65, 42.83], [-3.15, 1.1, 41.94], [-0.51, 0.15, 41.94], [-2.65, 4.24, 41.23], [-1.01, 2.38, 41.23], [-1.83, 0.62, 40.48], [-1.83, 3.31, 40.44], [-1.04, 4.25, 39.67], [-2.61, 2.37, 39.67], [-0.38, 1.03, 39.07], [-3.27, 0.22, 39.07], [-8.53, 4.66, 38.27], [-4.06, 4.65, 38.28], [-7.76, 1.02, 37.47], [-4.84, 0.22, 37.48], [-2.61, 1.57, 36.88], [-1.06, 5.05, 36.88], [-1.83, 3.31, 36.08], [-1.83, 0.62, 36.08], [-1.04, 1.57, 35.29], [-2.61, 5.05, 35.28], [-4.85, 1.02, 34.68], [-7.74, 0.22, 34.68], [-4.06, 4.66, 33.88], [-8.53, 4.65, 33.89], [-3.29, 1.02, 33.08], [-0.37, 0.22, 33.09], [-2.61, 4.25, 32.49], [-1.06, 2.37, 32.49], [-1.83, 0.62, 31.69], [-1.83, 3.31, 31.69], [-1.05, 4.24, 30.88], [-2.63, 2.37, 30.92], [-0.42, 1.03, 30.25], [-3.29, 0.22, 30.3], [-8.52, 4.66, 29.49], [-4.06, 4.65, 29.5], [-7.7, 1.03, 28.77], [-4.8, 0.2, 28.66], [-2.57, 1.58, 28.12], [-0.95, 5.09, 27.96], [-1.85, 3.36, 27.35], [-1.9, 0.64, 27.23], [-1.2, 1.52, 26.28], [-2.75, 5.07, 26.6], [-0.15, 3.51, 43.57], [-3.5, 3.12, 43.57], [-8.53, 1.97, 42.56], [-4.06, 1.97, 42.83], [-7.62, 3.78, 41.94], [-4.98, 2.84, 41.94], [-7.12, 1.55, 41.23], [-5.48, 5.07, 41.23], [-6.3, 3.31, 40.48], [-6.3, 0.62, 40.44], [-5.51, 1.56, 39.67], [-7.08, 5.06, 39.67], [-4.85, 3.72, 39.07], [-7.74, 2.9, 39.07], [-4.06, 1.97, 38.27], [-8.53, 1.97, 38.28], [-3.29, 3.71, 37.47], [-0.37, 2.91, 37.48], [-7.07, 4.25, 36.88], [-5.53, 2.37, 36.88], [-6.3, 0.62, 36.08], [-6.3, 3.31, 36.08], [-5.51, 4.25, 35.29], [-7.08, 2.37, 35.28], [-0.38, 3.71, 34.68], [-3.28, 2.91, 34.68], [-8.53, 1.97, 33.88], [-4.06, 1.97, 33.89], [-7.76, 3.71, 33.08], [-4.84, 2.91, 33.09], [-7.07, 1.57, 32.49], [-5.53, 5.05, 32.49], [-6.3, 3.31, 31.69], [-6.3, 0.62, 31.69], [-5.51, 1.55, 30.88], [-7.1, 5.06, 30.92], [-4.87, 3.72, 30.27], [-7.77, 2.91, 30.31], [-4.05, 1.96, 29.5], [-8.53, 1.97, 29.5], [-3.22, 3.72, 28.76], [-0.34, 2.9, 28.65], [-7.02, 4.25, 28.18], [-5.41, 2.38, 28.06], [-6.31, 0.63, 27.36], [-6.3, 3.3, 27.33], [-5.65, 4.2, 26.35], [-7.17, 2.36, 26.66]], "relaxed_positions_A": [[-3.08, 5.19, 6.84], [-3.62, 2.51, 6.83], [-4.29, 0.99, 7.65], [-2.41, 3.68, 7.65], [-1.39, 2.02, 8.3], [-0.84, 4.71, 8.3], [-3.09, 3.5, 9.41], [-3.6, 0.81, 9.41], [-4.5, 4.61, 10.09], [-2.2, 1.92, 10.09], [-1.38, 0.35, 10.85], [-0.86, 3.04, 10.85], [-3.08, 1.83, 11.84], [-3.62, 4.51, 11.83], [-4.47, 2.93, 12.58], [-2.23, 0.24, 12.58], [-1.36, 4.06, 13.33], [-0.87, 1.37, 13.33], [-3.11, 0.14, 14.3], [-3.6, 2.82, 14.3], [-4.47, 1.27, 15.06], [-2.23, 3.96, 15.06], [-1.36, 2.4, 15.82], [-0.87, 5.09, 15.82], [-3.11, 3.85, 16.79], [-3.6, 1.16, 16.79], [-4.47, 4.98, 17.54], [-2.23, 2.3, 17.54], [-1.36, 0.74, 18.3], [-0.87, 3.43, 18.3], [-3.11, 2.19, 19.27], [-3.6, 4.88, 19.27], [-4.47, 3.32, 20.03], [-2.23, 0.63, 20.03], [-1.33, 4.48, 20.83], [-0.88, 1.77, 20.78], [-3.16, 0.5, 21.71], [-3.59, 3.15, 21.74], [-4.52, 1.59, 22.57], [-2.29, 4.38, 22.51], [-1.26, 2.88, 23.17], [-1.07, 0.29, 23.48], [-3.23, 3.97, 24.08], [-3.49, 1.26, 24.16], [-4.18, 5.05, 25.28], [-2.18, 2.4, 24.71], [-7.62, 0.1, 26.28], [-0.91, 3.78, 25.75], [-7.55, 5.19, 6.84], [-8.09, 2.51, 6.83], [-8.75, 0.99, 7.65], [-6.88, 3.68, 7.65], [-5.86, 2.02, 8.3], [-5.31, 4.71, 8.3], [-7.56, 3.5, 9.41], [-8.07, 0.81, 9.41], [-0.03, 4.61, 10.09], [-6.67, 1.92, 10.09], [-5.85, 0.35, 10.85], [-5.33, 3.04, 10.85], [-7.55, 1.83, 11.84], [-8.09, 4.51, 11.83], [0.0, 2.93, 12.58], [-6.7, 0.24, 12.58], [-5.83, 4.06, 13.33], [-5.34, 1.37, 13.33], [-7.57, 0.14, 14.3], [-8.06, 2.82, 14.3], [0.0, 1.27, 15.06], [-6.7, 3.96, 15.06], [-5.83, 2.4, 15.82], [-5.34, 5.09, 15.82], [-7.57, 3.85, 16.79], [-8.06, 1.16, 16.79], [0.0, 4.98, 17.54], [-6.7, 2.3, 17.54], [-5.83, 0.74, 18.3], [-5.34, 3.43, 18.3], [-7.57, 2.19, 19.27], [-8.06, 4.88, 19.27], [0.0, 3.32, 20.03], [-6.7, 0.63, 20.03], [-5.81, 4.48, 20.79], [-5.39, 1.78, 20.83], [-7.63, 0.5, 21.72], [-7.99, 3.18, 21.71], [-8.91, 1.66, 22.48], [-6.69, 4.4, 22.5], [-5.76, 2.87, 23.37], [-5.4, 0.09, 23.39], [-7.77, 4.33, 24.11], [-8.07, 1.63, 24.18], [-0.05, 0.19, 25.16], [-6.85, 2.9, 24.9], [-5.27, 1.13, 25.9], [-3.17, 2.9, 26.2], [-4.61, 0.81, 43.6], [-7.96, 0.43, 43.6], [-4.05, 4.65, 42.59], [-8.52, 4.65, 42.86], [-3.14, 1.09, 41.97], [-0.5, 0.15, 41.98], [-2.64, 4.23, 41.26], [-1.0, 2.38, 41.26], [-1.82, 0.62, 40.51], [-1.82, 3.31, 40.47], [-1.03, 4.25, 39.7], [-2.6, 2.37, 39.7], [-0.37, 1.03, 39.1], [-3.26, 0.21, 39.1], [-8.52, 4.65, 38.3], [-4.05, 4.65, 38.31], [-7.75, 1.02, 37.5], [-4.83, 0.22, 37.51], [-2.6, 1.56, 36.91], [-1.05, 5.05, 36.91], [-1.82, 3.31, 36.11], [-1.82, 0.62, 36.11], [-1.03, 1.56, 35.32], [-2.6, 5.05, 35.31], [-4.84, 1.02, 34.71], [-7.73, 0.22, 34.71], [-4.05, 4.65, 33.91], [-8.52, 4.65, 33.92], [-3.28, 1.02, 33.11], [-0.36, 0.22, 33.12], [-2.6, 4.25, 32.52], [-1.05, 2.36, 32.52], [-1.82, 0.62, 31.72], [-1.82, 3.31, 31.72], [-1.04, 4.24, 30.91], [-2.62, 2.37, 30.95], [-0.41, 1.03, 30.29], [-3.27, 0.22, 30.34], [-8.51, 4.65, 29.52], [-4.05, 4.65, 29.54], [-7.7, 1.03, 28.8], [-4.8, 0.2, 28.7], [-2.56, 1.59, 28.15], [-0.94, 5.09, 27.99], [-1.84, 3.36, 27.38], [-1.9, 0.64, 27.26], [-1.2, 1.51, 26.3], [-2.74, 5.07, 26.62], [-0.15, 3.5, 43.6], [-3.49, 3.11, 43.6], [-8.52, 1.96, 42.59], [-4.05, 1.96, 42.86], [-7.61, 3.78, 41.97], [-4.97, 2.83, 41.98], [-7.11, 1.55, 41.26], [-5.47, 5.07, 41.26], [-6.29, 3.31, 40.51], [-6.29, 0.62, 40.47], [-5.5, 1.56, 39.7], [-7.07, 5.05, 39.7], [-4.84, 3.71, 39.1], [-7.73, 2.9, 39.1], [-4.05, 1.96, 38.3], [-8.52, 1.96, 38.31], [-3.28, 3.71, 37.5], [-0.36, 2.91, 37.51], [-7.06, 4.25, 36.91], [-5.52, 2.36, 36.91], [-6.29, 0.62, 36.11], [-6.29, 3.31, 36.11], [-5.5, 4.25, 35.32], [-7.07, 2.36, 35.31], [-0.37, 3.71, 34.71], [-3.27, 2.91, 34.71], [-8.52, 1.96, 33.91], [-4.05, 1.96, 33.92], [-7.75, 3.71, 33.11], [-4.83, 2.91, 33.12], [-7.06, 1.56, 32.52], [-5.52, 5.05, 32.52], [-6.29, 3.31, 31.72], [-6.29, 0.62, 31.72], [-5.5, 1.55, 30.92], [-7.1, 5.05, 30.95], [-4.86, 3.71, 30.31], [-7.76, 2.91, 30.34], [-4.04, 1.96, 29.53], [-8.52, 1.97, 29.53], [-3.22, 3.72, 28.79], [-0.33, 2.9, 28.69], [-7.01, 4.25, 28.21], [-5.39, 2.38, 28.08], [-6.3, 0.63, 27.38], [-6.29, 3.3, 27.35], [-5.65, 4.21, 26.37], [-7.16, 2.36, 26.69]], "largest_force_eV_per_A": 0.047}, "notes_on_the_results": {"warnings": ["The joined cell has rearranged, moving an atom of H in MgH₂ by 2.9 Å, and another search could end elsewhere.", "The crystals have begun to react or mix, and the values include that. These atoms have lost at least half of their shortest bonds to their own crystal, and are bonded to the other: 3 H of MgH₂ (from Mg to Ta)."]}, "run_times": ["structure search with the learned potential PET-MAD and D3 (192 atoms): 602 s on 16 vCPUs (AMD EPYC).", "r²SCAN+rVV10 potentials and edges of a bulk crystal in our DFT code, 2 runs (6 to 12 atoms): 4 to 7 s each on 16 vCPUs (AMD EPYC).", "HSE06 band edges of a bulk crystal in our DFT code, 2 runs (6 to 12 atoms): 4 to 8 s each on 16 vCPUs (AMD EPYC).", "r²SCAN+rVV10 relaxation of a slab in our DFT code, 3 runs (96 to 192 atoms): 32 to 350 s each on 16 vCPUs (Intel Xeon).", "r²SCAN+rVV10 single point of a slab in our DFT code, 3 runs (96 to 192 atoms): 42 to 187 s each on 16 vCPUs (Intel Xeon)."]}